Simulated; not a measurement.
{"material": "I-43d Bi₄Si₃O₁₂(100) on Fm-3m SrTe(100)", "family": "junctions of semiconductors and insulators", "design": {"substrate": "SrTe", "film": "Bi4Si3O12", "fit": 1}, "method": "One abrupt interface between two stoichiometric slabs in vacuum, at 0 K, with the film strained to the substrate. Indices are on the axes of each space group's standard setting. Each crystal was relaxed beforehand in r²SCAN+rVV10 in VASP. The learned potential PET-MAD ranked its faces and endings, and with D3 chose the arrangement, and but for magnetic metals and some other magnets set the film's thinning and inner displacements and each slab's far face, which DFT holds as they are. r²SCAN+rVV10 in our DFT code (PAW, 480 eV, dipole correction) relaxed up to 6 Å on each side of the interface, and the same atoms of each slab alone, for up to three pairs of endings. The values are those of the pair with the highest work of separation less the cost of its two cuts, which is the potential's less what the bare slabs gain in DFT. Band edges are those of the unstrained bulk crystals in HSE06, plus any spin–orbit shift, lined up by the atoms' potentials in each slab's middle, and followed to the interface along any field there. The spin–orbit shifts of Bi₄Si₃O₁₂ are HSE06's own, on that build. They're how far the whole zone's edges move, against the mean potential, when the coupling is turned on. The spin–orbit shifts of SrTe are from r²SCAN in VASP.", "check_against_measurements": {"summary": "The valence offsets were compared with published measurements on 103 pairs, whatever face was measured, and the conduction offsets on 40, many of them derived from measured gaps. They were 0.91 and 0.93 eV off (root mean square). Half of the valence offsets were within 0.38 eV, but 19 missed by over 1 eV, and the worst by 3.9 eV. Sorted afterwards, those with a face that is said to be made neutral by a partly filled plane, or with a warning of a field, did no better than predicting no change, and those with a gap of over 6 eV were about 1.2 eV off. The work and the dipole are unchecked. About a fifth of the library was added after this comparison: most of its magnets, ordered alloys and semimetals, every crystal of over 24 atoms, and those with Pr, Nd or a noble gas.", "properties": {"valence offset": {"bar": "missed, with a mean error in a change of 0.92 eV, against a bar of 0.35 and 1.76 for predicting no change", "least_change_taken_as_resolved": "0.95 eV"}, "conduction offset": {"bar": "missed, with a mean error in a change of 0.70 eV, against a bar of 0.35 and 1.42 for predicting no change", "least_change_taken_as_resolved": "0.95 eV"}}}, "known_limit": "Our DFT code often warns that a k-mesh, which is shifted off Γ, lacks the crystal's symmetry. For 107 bulk crystals with that warning, the HSE06 gaps were within 0.1 eV of VASP's. Its effect on the slabs is untested.", "warnings": ["Only those faces of Bi₄Si₃O₁₂ that have small cells were tried, so it may have one of lower energy.", "Nothing tests how far the two crystals would react in time, or whether this interface could be grown. Other faces, endings or oxygen contents can give very different values."], "caution": "Some of these results are doubtful; see the notes after them.", "substrate": {"formula": "SrTe", "space_group": "Fm-3m", "lattice_lengths_A": [6.679, 6.679, 6.679], "face": "(100)", "cells_in_the_ending": 1, "outer_planes_before_relaxing": "SrTe, SrTe at 3.3 Å", "on_the_relaxed_bare_face": "each element's outermost atom lies at a depth of 0.0 Å for Te and 0.1 Å for Sr", "hse06_gap_eV": 2.2, "r2scan_rvv10_gap_without_spin_orbit_coupling_eV": 2.1, "spin_orbit_coupling_included": true, "bare_ionisation_energy_eV": 4.62, "bare_electron_affinity_eV": 2.42}, "film": {"formula": "Bi4Si3O12", "space_group": "I-43d", "lattice_lengths_A": [10.239, 10.239, 10.239], "face": "(100)", "cells_in_the_ending": 1, "outer_planes_before_relaxing": "O, O at 0.6 Å, Si at 1.2 Å, O₃ at 1.7 Å (the cut goes through a plane of Si₂, and leaves it partly filled, with Si)", "on_the_relaxed_bare_face": "each element's outermost atom lies at a depth of 0.0 Å for O, 1.2 Å for Si and 1.3 Å for Bi", "note": "The lattice lengths are the unstrained crystal's, and the bare levels the strained film's.", "hse06_gap_eV": 4.69, "r2scan_rvv10_gap_without_spin_orbit_coupling_eV": 4.54, "spin_orbit_coupling_included": true, "bare_ionisation_energy_eV": 7.36, "bare_electron_affinity_eV": 2.67}, "fit": "1 cell of Bi₄Si₃O₁₂(100) on 5 of SrTe(100), with [001] along [01-3], in 111.5 Å² and 212 atoms; the film is strained by +3.1% and +3.1% in the plane and −1.2% along its normal", "values": {"valence_offset_eV": -2.85, "conduction_offset_eV": -0.36, "work_of_separation_J_per_m2": 0.73, "shortest_distance_across_A": 2.34, "interface_dipole_eV": -0.11, "alignment": "staggered (type II), with the lower conduction edge in Bi₄Si₃O₁₂ and the higher valence edge in SrTe"}, "standard_errors": {}, "definitions": {"valence_offset_eV": "The film's valence edge less the substrate's.", "conduction_offset_eV": "The film's conduction edge less the substrate's.", "work_of_separation_J_per_m2": "The energy to part the interface into two relaxed slabs, with the film still strained.", "shortest_distance_across_A": "The shortest distance between an atom of the substrate and one of the film.", "interface_dipole_eV": "How far joining raises the film's levels against the substrate's, from where a common vacuum level puts them."}, "search": ["the learned potential PET-MAD, with D3's dispersion, relaxed 32 placings, and has a work of separation of 0.81 J/m² for this one", "SrTe ends, before relaxing and in one cell of its face, in SrTe, SrTe at 3.3 Å", "Bi₄Si₃O₁₂ ends, before relaxing and in one cell of its face, in O, O at 0.6 Å, Si at 1.2 Å, O₃ at 1.7 Å (the cut goes through a plane of Si₂, and leaves it partly filled, with Si)"], "other_endings": [], "bonding": "shortest distance across 2.34 Å (O–Sr, the film's atom first); contacts within 1.17 times their covalent radii and 0.7 Å of both atoms' shortest: O–Sr 9.0 per nm² at 2.34–2.87 Å, Bi–Te 4.5 per nm² at 2.91–3.26 Å, Si–Sr 0.9 per nm² at 3.15 Å", "structure": {"cell_A": [[4.723, 9.446, 0.0], [-9.446, 4.723, 0.0], [0.0, 0.0, 53.76]], "symbols": "Sr Te Sr Te Sr Te Sr Te Sr Te Sr Te Sr Te Sr Te Sr Te Sr Te Sr Te Sr Te Sr Te Sr Te Sr Te Sr Te Sr Te Sr Te Sr Te Sr Te Sr Te Sr Te Sr Te Sr Te Sr Te Sr Te Sr Te Sr Te Sr Te Sr Te O O Si O O O Bi Bi O Si O O Bi Bi O O O O Si Si O O O O Bi Bi O O Si O O Bi Bi O O O O Si Si O O O O Bi Bi O O Si O O Bi Bi O O O O Si Si O O O O Bi Bi O O Si O O Bi Bi O O O O Si Si O O O O Bi Bi O O Si O O Bi Bi O O O O Si Si O O O O Bi Bi O O Si O O Bi Bi O O O O Si Si O O O O Bi Bi O O Si O O Bi Bi O O O O Si Si O O O O Bi Bi O O Si O Bi Bi O O O Si O O", "substrate_atoms": 60, "positions_from_the_learned_potential_A": [[-2.36, 7.09, 7.3], [-4.72, 4.73, 7.18], [-4.72, 4.73, 10.52], [-2.36, 7.09, 10.56], [-2.36, 7.08, 13.87], [-4.72, 4.72, 13.87], [-4.72, 4.72, 17.21], [-2.36, 7.08, 17.21], [-2.38, 7.16, 20.52], [-4.78, 4.75, 20.68], [-4.37, 4.78, 24.08], [-2.46, 7.57, 23.76], [-2.36, 11.81, 7.3], [-4.72, 9.45, 7.18], [-4.72, 9.45, 10.52], [-2.36, 11.81, 10.56], [-2.36, 11.81, 13.87], [-4.72, 9.45, 13.87], [-4.72, 9.45, 17.21], [-2.36, 11.81, 17.21], [-2.42, 11.8, 20.55], [-4.71, 9.47, 20.51], [-4.58, 10.14, 24.82], [-1.6, 11.62, 25.49], [-7.08, 7.09, 7.3], [-9.44, 4.73, 7.18], [-9.44, 4.73, 10.52], [-7.08, 7.09, 10.56], [-7.08, 7.08, 13.87], [-9.45, 4.72, 13.87], [0.0, 0.0, 17.21], [-7.08, 7.08, 17.21], [-6.97, 7.22, 20.56], [-9.34, 4.93, 20.41], [-9.16, 4.91, 25.43], [-6.79, 7.34, 24.67], [2.37, 7.09, 7.3], [0.0, 4.73, 7.18], [0.01, 4.73, 10.52], [2.36, 7.09, 10.56], [2.36, 7.08, 13.87], [0.0, 4.72, 13.87], [0.0, 4.72, 17.21], [2.36, 7.08, 17.21], [2.37, 7.04, 20.4], [0.04, 4.78, 20.65], [-0.18, 5.15, 24.06], [-5.15, 12.9, 22.73], [-2.36, 2.36, 7.3], [0.0, 9.45, 7.18], [0.01, 9.45, 10.52], [-2.36, 2.37, 10.56], [-2.36, 2.36, 13.87], [0.0, 9.45, 13.87], [0.0, 9.45, 17.21], [-2.36, 2.36, 17.21], [-2.37, 2.48, 20.55], [0.06, 9.5, 20.5], [0.49, 9.2, 23.71], [-2.04, 2.39, 23.81], [-7.55, 4.44, 46.57], [-2.29, 11.16, 46.58], [-2.14, 12.62, 45.9], [-5.98, 6.62, 45.47], [1.05, 3.56, 45.41], [-3.11, 12.31, 44.55], [-9.24, 4.91, 45.08], [-3.98, 10.46, 45.38], [-5.38, 3.48, 45.22], [-7.13, 7.51, 44.74], [-2.76, 8.91, 44.79], [-1.79, 1.15, 44.75], [-0.53, 4.66, 44.06], [-4.62, 5.27, 44.47], [-1.8, 6.51, 44.16], [-2.52, 3.71, 44.23], [-7.95, 6.28, 43.87], [-6.3, 8.57, 43.84], [-2.3, 2.17, 43.64], [-2.24, 7.97, 43.59], [-4.88, 13.67, 42.99], [-4.73, 10.81, 43.16], [-0.97, 8.76, 42.86], [1.12, 11.04, 42.84], [1.12, 8.29, 42.67], [-1.05, 11.49, 42.75], [-1.08, 2.53, 42.52], [-3.44, 7.8, 42.47], [-4.71, 12.21, 42.3], [-5.24, 4.22, 42.38], [0.51, 6.22, 42.27], [-8.59, 6.33, 41.76], [-5.41, 8.8, 41.98], [-6.02, 6.59, 41.59], [1.28, 3.77, 41.63], [3.34, 7.42, 41.41], [-3.29, 12.21, 41.44], [0.63, 5.14, 41.03], [-5.31, 5.23, 41.06], [0.86, 8.78, 40.66], [-0.82, 10.99, 40.66], [-0.88, 4.88, 40.45], [-3.79, 5.43, 40.45], [-2.38, 7.1, 40.22], [-2.29, 3.21, 40.22], [1.59, 5.72, 39.86], [-6.25, 4.6, 39.85], [0.02, 9.88, 39.79], [-0.53, 2.0, 39.72], [-4.13, 8.32, 39.74], [-2.75, 12.29, 39.36], [2.8, 7.48, 39.36], [-4.42, 13.7, 39.13], [-4.97, 10.79, 39.13], [-1.08, 9.04, 38.92], [1.13, 10.72, 38.93], [-4.69, 9.29, 38.53], [0.03, 1.03, 38.52], [-2.35, 6.54, 38.13], [-2.31, 3.77, 38.13], [-8.05, 6.45, 37.92], [-6.06, 8.6, 37.93], [-5.92, 5.94, 37.69], [1.26, 4.38, 37.69], [-3.58, 9.45, 37.34], [-1.09, 0.87, 37.33], [-2.34, 5.16, 37.26], [1.96, 6.41, 37.19], [-6.62, 3.91, 37.19], [-1.56, 8.75, 36.84], [-3.11, 1.57, 36.84], [1.1, 8.89, 36.6], [-1.05, 10.88, 36.6], [-3.72, 5.13, 36.39], [-0.95, 5.18, 36.39], [-1.74, 12.24, 36.0], [1.8, 7.52, 36.0], [-6.22, 6.42, 35.6], [1.55, 3.9, 35.6], [-3.24, 11.97, 35.39], [3.29, 7.8, 35.4], [-0.02, 0.02, 35.17], [-4.65, 10.3, 35.17], [-5.49, 3.36, 34.8], [0.83, 6.96, 34.8], [-7.06, 7.52, 34.74], [-2.89, 9.08, 34.66], [-1.77, 1.24, 34.68], [-0.39, 5.21, 34.31], [-4.28, 5.12, 34.3], [-2.06, 6.62, 34.07], [-2.61, 3.7, 34.08], [-8.16, 6.68, 33.87], [-5.95, 8.36, 33.87], [-2.33, 2.2, 33.48], [-2.33, 8.11, 33.47], [-4.71, 13.63, 33.08], [-4.67, 10.85, 33.08], [-0.97, 8.81, 32.87], [1.03, 10.96, 32.88], [1.16, 8.3, 32.63], [-1.1, 11.47, 32.64], [-1.22, 2.36, 32.29], [-3.45, 7.96, 32.28], [-4.7, 12.24, 32.21], [-5.13, 4.05, 32.14], [0.46, 6.27, 32.13], [0.8, 1.67, 31.78], [-5.47, 8.65, 31.78], [-5.98, 6.52, 31.54], [1.31, 3.79, 31.55], [3.38, 7.46, 31.3], [-3.3, 12.24, 31.33], [0.6, 5.14, 30.98], [-5.27, 5.17, 30.95], [0.79, 8.76, 30.54], [-0.87, 11.04, 30.49], [-0.89, 4.88, 30.33], [-3.75, 5.44, 30.4], [-2.39, 7.13, 30.21], [-2.28, 3.23, 30.16], [1.47, 5.71, 29.67], [-6.19, 4.62, 29.7], [-0.02, 9.88, 29.68], [-0.39, 2.14, 29.55], [-4.1, 8.34, 29.6], [-2.66, 12.33, 29.34], [2.91, 7.55, 29.23], [-4.54, 13.68, 29.17], [-4.96, 10.78, 28.91], [-1.17, 9.1, 28.82], [1.12, 10.67, 28.83], [-4.75, 9.24, 28.41], [0.0, 0.99, 28.47], [-2.33, 6.61, 28.02], [-2.34, 3.79, 28.06], [-8.08, 6.03, 27.62], [-6.2, 8.53, 28.04], [-5.95, 6.42, 27.35], [0.95, 4.68, 27.75], [-3.84, 9.16, 27.04], [-1.12, 0.86, 27.29], [-2.35, 5.17, 27.16], [1.81, 6.45, 27.04], [-1.75, 8.55, 26.79], [-3.09, 1.65, 26.77], [1.4, 8.94, 26.06], [-3.68, 5.17, 26.26], [-0.87, 5.2, 26.42], [2.09, 7.46, 25.74], [3.71, 7.49, 25.58], [1.34, 6.94, 24.41]], "relaxed_positions_A": [[-2.36, 7.09, 7.3], [-4.72, 4.73, 7.18], [-4.72, 4.73, 10.52], [-2.36, 7.09, 10.56], [-2.36, 7.08, 13.87], [-4.72, 4.72, 13.87], [-4.72, 4.72, 17.21], [-2.36, 7.08, 17.21], [-2.37, 7.14, 20.58], [-4.75, 4.72, 20.78], [-4.56, 4.7, 24.19], [-2.6, 7.51, 24.0], [-2.36, 11.81, 7.3], [-4.72, 9.45, 7.18], [-4.72, 9.45, 10.52], [-2.36, 11.81, 10.56], [-2.36, 11.81, 13.87], [-4.72, 9.45, 13.87], [-4.72, 9.45, 17.21], [-2.36, 11.81, 17.21], [-2.48, 11.83, 20.56], [-4.71, 9.34, 20.42], [-5.01, 10.07, 25.29], [-1.71, 11.47, 26.15], [-7.08, 7.09, 7.3], [-9.44, 4.73, 7.18], [-9.44, 4.73, 10.52], [-7.08, 7.09, 10.56], [-7.08, 7.08, 13.87], [-9.45, 4.72, 13.87], [0.0, 0.0, 17.21], [-7.08, 7.08, 17.21], [-7.06, 7.14, 20.48], [-9.41, 4.99, 20.32], [-9.51, 4.68, 25.57], [-7.02, 7.18, 24.92], [2.37, 7.09, 7.3], [0.0, 4.73, 7.18], [0.01, 4.73, 10.52], [2.36, 7.09, 10.56], [2.36, 7.08, 13.87], [0.0, 4.72, 13.87], [0.0, 4.72, 17.21], [2.36, 7.08, 17.21], [2.67, 7.14, 20.56], [0.09, 4.85, 20.85], [-0.32, 4.99, 24.23], [-4.45, 12.21, 23.1], [-2.36, 2.36, 7.3], [0.0, 9.45, 7.18], [0.01, 9.45, 10.52], [-2.36, 2.37, 10.56], [-2.36, 2.36, 13.87], [0.0, 9.45, 13.87], [0.0, 9.45, 17.21], [-2.36, 2.36, 17.21], [-2.32, 2.42, 20.58], [0.07, 9.46, 20.61], [0.39, 8.96, 23.81], [-2.24, 2.17, 24.01], [-7.72, 4.24, 46.81], [-2.46, 10.96, 46.83], [-2.31, 12.42, 46.15], [-6.15, 6.42, 45.71], [0.88, 3.36, 45.65], [-3.28, 12.11, 44.79], [-9.41, 4.71, 45.32], [-4.15, 10.26, 45.62], [-5.55, 3.28, 45.46], [-7.31, 7.31, 44.98], [-2.93, 8.71, 45.03], [-1.96, 0.95, 44.99], [-0.7, 4.46, 44.3], [-4.79, 5.07, 44.71], [-1.97, 6.31, 44.41], [-2.69, 3.51, 44.48], [-8.13, 6.08, 44.11], [-6.48, 8.37, 44.08], [-2.47, 1.97, 43.89], [-2.41, 7.77, 43.84], [-5.05, 13.47, 43.24], [-4.9, 10.61, 43.4], [-1.15, 8.56, 43.1], [0.95, 10.84, 43.09], [0.95, 8.09, 42.91], [-1.22, 11.29, 42.99], [-1.25, 2.33, 42.76], [-3.62, 7.6, 42.71], [-4.88, 12.0, 42.54], [-5.41, 4.02, 42.62], [0.34, 6.01, 42.51], [-8.76, 6.13, 42.01], [-5.59, 8.59, 42.22], [-6.19, 6.39, 41.83], [1.11, 3.57, 41.87], [3.16, 7.22, 41.65], [-3.47, 12.01, 41.69], [0.46, 4.94, 41.28], [-5.48, 5.03, 41.3], [0.69, 8.58, 40.9], [-0.99, 10.79, 40.9], [-1.05, 4.68, 40.69], [-3.96, 5.23, 40.7], [-2.55, 6.9, 40.47], [-2.46, 3.01, 40.47], [1.42, 5.52, 40.1], [-6.42, 4.4, 40.1], [-0.15, 9.68, 40.03], [-0.7, 1.79, 39.96], [-4.31, 8.12, 39.98], [-2.92, 12.09, 39.61], [2.63, 7.28, 39.6], [-4.59, 13.5, 39.37], [-5.14, 10.59, 39.38], [-1.25, 8.84, 39.17], [0.96, 10.52, 39.17], [-4.87, 9.09, 38.78], [-0.14, 0.83, 38.76], [-2.52, 6.34, 38.38], [-2.48, 3.57, 38.38], [-8.22, 6.25, 38.17], [-6.23, 8.4, 38.18], [-6.1, 5.74, 37.93], [1.09, 4.18, 37.94], [-3.76, 9.25, 37.58], [-1.26, 0.67, 37.57], [-2.51, 4.95, 37.51], [1.79, 6.21, 37.44], [-6.79, 3.71, 37.43], [-1.73, 8.55, 37.08], [-3.28, 1.37, 37.08], [0.93, 8.69, 36.84], [-1.22, 10.68, 36.85], [-3.89, 4.93, 36.64], [-1.12, 4.98, 36.64], [-1.91, 12.04, 36.24], [1.62, 7.32, 36.24], [-6.39, 6.22, 35.85], [1.37, 3.7, 35.85], [-3.41, 11.76, 35.64], [3.12, 7.59, 35.64], [-0.19, -0.19, 35.41], [-4.82, 10.09, 35.41], [-5.67, 3.16, 35.05], [0.66, 6.76, 35.04], [-7.23, 7.32, 34.98], [-3.07, 8.88, 34.91], [-1.95, 1.04, 34.92], [-0.56, 5.0, 34.55], [-4.45, 4.91, 34.55], [-2.23, 6.42, 34.32], [-2.78, 3.5, 34.32], [-8.33, 6.48, 34.11], [-6.13, 8.16, 34.12], [-2.5, 2.0, 33.72], [-2.5, 7.91, 33.71], [-4.89, 13.42, 33.32], [-4.84, 10.65, 33.32], [-1.14, 8.61, 33.11], [0.85, 10.76, 33.12], [0.99, 8.1, 32.88], [-1.27, 11.27, 32.88], [-1.39, 2.16, 32.53], [-3.62, 7.75, 32.52], [-4.87, 12.04, 32.45], [-5.3, 3.85, 32.38], [0.29, 6.07, 32.38], [0.63, 1.47, 32.02], [-5.64, 8.45, 32.03], [-6.16, 6.32, 31.79], [1.14, 3.59, 31.79], [3.21, 7.28, 31.56], [-3.46, 12.05, 31.61], [0.45, 4.95, 31.2], [-5.44, 4.97, 31.18], [0.65, 8.57, 30.82], [-1.01, 10.83, 30.79], [-1.03, 4.68, 30.54], [-3.92, 5.23, 30.64], [-2.55, 6.93, 30.33], [-2.45, 3.03, 30.34], [1.37, 5.51, 29.95], [-6.4, 4.43, 29.96], [-0.18, 9.68, 29.95], [-0.57, 1.93, 29.81], [-4.31, 8.13, 29.88], [-2.87, 12.16, 29.56], [2.72, 7.31, 29.45], [-4.68, 13.5, 29.4], [-5.13, 10.57, 29.2], [-1.33, 8.87, 29.12], [0.95, 10.49, 29.1], [-4.91, 9.05, 28.67], [-0.18, 0.8, 28.69], [-2.58, 6.38, 28.24], [-2.55, 3.62, 28.28], [-8.27, 5.89, 27.86], [-6.36, 8.37, 28.24], [-6.17, 6.28, 27.55], [0.64, 4.5, 27.94], [-3.96, 9.0, 27.34], [-1.33, 0.69, 27.56], [-2.58, 4.99, 27.34], [1.23, 6.45, 27.46], [-1.84, 8.53, 26.95], [-3.32, 1.54, 26.99], [1.02, 8.85, 26.28], [-3.89, 4.96, 26.42], [-1.11, 4.97, 26.59], [1.75, 7.35, 26.16], [3.36, 7.37, 26.3], [1.21, 6.76, 24.75]], "largest_force_eV_per_A": 0.073}, "notes_on_the_results": {"warnings": ["Bi₄Si₃O₁₂'s bare levels, and so the dipole, are those of its partly filled plane, and may be far from a real surface's. So may the line-up, where the crystals hardly bond.", "The joined cell has rearranged, moving an atom of Te in SrTe by 2.8 Å, and another search could end elsewhere.", "Alone, the slab of Bi₄Si₃O₁₂ has rearranged, moving an atom of O by 1.8 Å. Its bare levels are that slab's, and the work is measured against it.", "The comparison with measurements had no search of the whole zone, and took every spin–orbit shift from r²SCAN, so it doesn't test how the edges of Bi₄Si₃O₁₂ are found here."]}, "run_times": ["structure search with the learned potential PET-MAD and D3 (212 atoms): 1,018 s on 16 vCPUs (AMD EPYC).", "r²SCAN+rVV10 potentials and edges of a bulk crystal in our DFT code, 2 runs (2 to 38 atoms): 7 to 25 s each on 16 vCPUs (AMD EPYC).", "HSE06 band edges of a bulk crystal in our DFT code (2 atoms): 7 s on 16 vCPUs (AMD EPYC).", "HSE06 band edges of a bulk crystal in our DFT code (38 atoms): 42 s on 60 vCPUs (AMD EPYC).", "r²SCAN+rVV10 relaxation of a slab in our DFT code, 4 runs (60 to 212 atoms): 61 to 3,679 s each on 16 vCPUs (AMD EPYC, Intel Xeon).", "r²SCAN+rVV10 single point of a slab in our DFT code, 3 runs (60 to 212 atoms): 18 to 218 s each on 16 vCPUs (AMD EPYC).", "HSE06 band edges of SrTe, at listed points and over the zone, in our DFT code (2 atoms): 11 s on 16 vCPUs (Intel Xeon).", "HSE06 band edges of Bi₄Si₃O₁₂, at listed points and over the zone, in our DFT code (38 atoms): 83 s on 16 vCPUs (Intel Xeon).", "HSE06 band edges of Bi₄Si₃O₁₂ over the zone, without and with spin–orbit coupling, each started from r²SCAN, in our DFT code (38 atoms): 3,776 s on 16 vCPUs (Intel Xeon)."]}